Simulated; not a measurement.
{"formula": "Ba2AuGa7", "space_group": "P4mm", "property": "orbital make-up of the electronic states", "method": {"name": "r²SCAN, with Löwdin's projections of the states", "program": "our DFT code", "known_error": "In our tests on 61 crystals, our DFT code and VASP agreed within 0.05 eV on a centre and 1 point on a share nine times in ten, but another choice of orbitals often changes a share by 10 to 60% of itself, and typically moves a centre by 0.1 eV, or by 0.3 for an early metal's d and 0.7 for a metal's p."}, "notes": ["Our DFT code projects the states on free atoms' orbitals, made orthogonal by Löwdin's method, and our own script averages over energy, so counts and shares are approximate.", "A shell's centre is the mean energy of the middle 80% of its filled states, over all its element's atoms, and its marks are the means around their 10% and 90% points. Its count includes its share of the bonds, so a formally empty shell has one too.", "Energies are from the Fermi level, and states are counted down to −12 eV, or −17 for Ba 5p, Ga 4s and Ga 4p. A shell may have gaps between its marks, so its centre is a mean and needn't be a level. Weight in a distant band can pull a mark far out, and the centre too.", "Densities of states are of both spins, and are converged to about 5%, except beside narrow peaks and in dips. Those at the Fermi level are averaged over about 0.1 eV, so beside a steep edge they take in its tail.", "The rest of the states lies in shells that aren't named, such as most elements' outer s, or in no orbital, as between the atoms. Most metals' empty p shells aren't projected on, so their neighbours' counts and shares take in part of that weight.", "The empty d shell of Ba is projected on for the shares, and not for the counts.", "The d shell of Ba is wide enough to take in part of the neighbours' states, so its weight at the Fermi level can be too high.", "These states are calculated without spin–orbit coupling, which would split Au 5d and Ba 5p."], "structure": {"cell": {"a": 4.533, "c": 10.946}, "sites": [["Ba", "1a", 0, 0, 0], ["Ba", "1b", 0.5, 0.5, 0.5022], ["Au", "1a", 0, 0, 0.3729], ["Ga", "1a", 0, 0, 0.616], ["Ga", "1b", 0.5, 0.5, 0.1175], ["Ga", "1b", 0.5, 0.5, 0.8769], ["Ga", "2c", 0.5, 0, 0.2494], ["Ga", "2c", 0.5, 0, 0.7493]], "relaxed_in": "r²SCAN", "starting_structure": "a guess, made by putting other elements into another crystal's structure, and relaxing or resizing it with learned potentials"}, "values": {"filled_shells": {"Ba 5p": {"electrons_per_atom": 5.9, "centre_eV": -13.49, "lower_mark_eV": -13.7, "upper_mark_eV": -12.1}, "Au 5d": {"electrons_per_atom": 9.6, "centre_eV": -4.99, "lower_mark_eV": -6.0, "upper_mark_eV": -3.7}, "Ga 4s": {"electrons_per_atom": 1.2, "centre_eV": -6.13, "lower_mark_eV": -9.2, "upper_mark_eV": -2.0}, "Ga 4p": {"electrons_per_atom": 2.3, "centre_eV": -3.09, "lower_mark_eV": -8.6, "upper_mark_eV": -0.6}}, "states_at_the_fermi_level_per_eV_per_atom": 0.28, "mean_states_per_eV_per_atom_in_ranges_from_the_fermi_level": {"−1.5 to 0 eV": 0.45, "−0.3 to 0 eV": 0.34, "0 to 0.3 eV": 0.33, "0 to 1.5 eV": 0.28}, "shares_at_the_fermi_level_percent": {"Ga 4p": 61, "Ba 5d": 21, "Ga 4s": 10, "Au 5d": 3, "the rest": 5}, "states_at_the_fermi_level_per_eV_per_atom_of_its_element": {"Ba 5d": 0.3, "Au 5d": 0.08, "Ga 4s": 0.039, "Ga 4p": 0.25}}, "ground_state": {"method": "r²SCAN", "program": "our DFT code", "energy_above_hull_meV_per_atom": 6, "magnetic_order": "none"}, "notes_on_the_results": {"notes": ["Within 1.5 eV of the Fermi level the density of states, per eV and atom and averaged over about 0.1 eV, is highest (0.58) at −1.10 eV. It stays above half of that from −2.12 to −0.03 eV, which reaches beyond those 1.5 eV. Within 1.5 eV of the Fermi level it is lowest (0.17) at +0.60 eV."]}, "run_times": {"this_property": ["Our DFT code, r²SCAN single point with density of states, 2 runs (10 atoms, 256 k-points, 1,350-point k-mesh for the density of states): 37 to 42 s each on 16 vCPUs (AMD EPYC).", "Of these, the runs added for the analysis of the shells (methods run: r²SCAN) used 11 vCPU-minutes.", "Of these, the runs added for the analysis of the Fermi level (methods run: r²SCAN) used 9.9 vCPU-minutes.", "A calculation may also rest on runs that weren't added for it."]}}